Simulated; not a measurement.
{"formula": "IrPtAl2", "space_group": "P4/mmm", "property": "plasma frequency and Fermi velocity", "method": {"name": "r²SCAN", "program": "The DFT code and BoltzTraP2 26.3.1", "known_error": "In our tests on 28 metals, its plasma frequencies missed the measured ones by 13% in the median and were mostly too high, most of all in the magnets Fe and FeSn, at 1.7 and 2.6 times the measured."}, "notes": ["BoltzTraP2 interpolated the bands from 2904 irreducible k-points. The sums over the Fermi surface are at 300 K, without spin–orbit coupling. The plasma frequency is Drude's, unscreened. All electrons are taken to have one mean free path λ, which isn't calculated. Correlations that make electrons heavier are left out.", "These are the figures of the magnetic order that is given, and can change much with that order."], "caution": "The crystal's structure or ground state is in some doubt; see the notes after the results.", "values": {"plasma_frequency_eV": 6.14, "rms_fermi_velocity_1e5_m_per_s": 8.53, "resistivity_times_mean_free_path_1e-16_ohm_m2": 11.7, "lowest_plasma_frequency_eV": 3.91, "highest_plasma_frequency_eV": 7.0, "resistivity_times_mean_free_path_along_best_axis_1e-16_ohm_m2": 8.83, "resistivity_times_mean_free_path_along_worst_axis_1e-16_ohm_m2": 33.7}, "structure": {"cell": {"a": 3.107, "c": 5.771}, "sites": [["Pt", "1a", 0, 0, 0], ["Ir", "1b", 0, 0, 0.5], ["Al", "2h", 0.5, 0.5, 0.2531]], "relaxed_in": "r²SCAN", "starting_structure": "a guess, made by putting other elements into a structure that a learned potential had relaxed, and scaling its cell"}, "ground_state": {"method": "r²SCAN", "program": "dft", "energy_above_hull_meV_per_atom": 89, "magnetic_order": "antiferromagnetic", "kind_of_order_is_decided_in_this_method": false}, "notes_on_the_results": {"notes": ["The plasma frequency is 7.00 eV in the ab plane and 3.91 along c, with a root mean square of 6.14. On their own k-mesh, these sums have 0.28 states per eV and atom at the Fermi level.", "The resistivity times λ is 8.83 × 10⁻¹⁶ Ω m² in the ab plane and 33.7 along c, with a harmonic mean of 11.7.", "The remaining notes are on the crystal's structure and ground state.", "The magnetic order is undecided, since the lowest states are too close to rank with confidence. DFT often gives a metal weak moments that the real one lacks, so this one's may not be real."]}, "run_times": {"this_property": ["r²SCAN single point with band energies, 13 runs (8 atoms, 1,800 k-points, spin-polarised): from 12 s (bands at 84 k-points) to 43 s (bands at 726 k-points) on 16 vCPUs, summing to 4.5 min.", "BoltzTraP2, band interpolation and Boltzmann transport, 5 runs (8 atoms): from 16 s (10 bands, 84 irreducible k-points) to 1.7 min (14 bands, 2,904 irreducible k-points) on 4 vCPUs (AMD EPYC), summing to 3.4 min.", "Together these used 85 vCPU-minutes."]}}